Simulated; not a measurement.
{"formula": "Sc2RuSn2", "space_group": "C2/m", "property": "plasma frequency and Fermi velocity", "method": {"name": "r²SCAN", "program": "The DFT code and BoltzTraP2 26.3.1", "known_error": "In our tests on 28 metals, its plasma frequencies missed the measured ones by 13% in the median and were mostly too high, most of all in the magnets Fe and FeSn, at 1.7 and 2.6 times the measured."}, "notes": ["BoltzTraP2 interpolated the bands from 263 irreducible k-points. The sums over the Fermi surface are at 300 K, without spin–orbit coupling. The plasma frequency is Drude's, unscreened. All electrons are taken to have one mean free path λ, which isn't calculated. Correlations that make electrons heavier are left out."], "values": {"plasma_frequency_eV": 2.7, "rms_fermi_velocity_1e5_m_per_s": 3.76, "resistivity_times_mean_free_path_1e-16_ohm_m2": 27.7, "lowest_plasma_frequency_eV": 1.73, "highest_plasma_frequency_eV": 3.79, "resistivity_times_mean_free_path_along_best_axis_1e-16_ohm_m2": 15.6, "resistivity_times_mean_free_path_along_worst_axis_1e-16_ohm_m2": 53.0}, "structure": {"cell": {"a": 10.436, "b": 4.283, "c": 10.554, "beta": 114.6}, "sites": [["Sc", "4i", 0.0092, 0, 0.1739], ["Sc", "4i", 0.1796, 0, 0.6339], ["Ru", "4i", 0.284, 0, 0.1793], ["Sn", "4i", 0.3453, 0, 0.9518], ["Sn", "4i", 0.4567, 0, 0.612]], "relaxed_in": "r²SCAN", "starting_structure": "a guess, made by putting other elements into a known structure and scaling its cell"}, "ground_state": {"method": "r²SCAN", "program": "dft", "energy_above_hull_meV_per_atom": 96, "magnetic_order": "none"}, "notes_on_the_results": {"notes": ["The plasma frequency is 3.79 eV along b, 2.12 at 7° from a and 1.73 at 7° from the normal to the ab plane, with a root mean square of 2.70. On their own k-mesh, these sums have 0.42 states per eV and atom at the Fermi level.", "The resistivity times λ is 15.6 × 10⁻¹⁶ Ω m² along b, 39.9 at 17° from a and 53.0 at 17° from the normal to the ab plane, with a harmonic mean of 27.7."]}, "run_times": {"this_property": ["r²SCAN single point with band energies, 3 runs (10 atoms, 240 k-points): from 11 s (bands at 112 k-points) to 22 s (bands at 320 k-points) on 16 vCPUs (AMD EPYC), summing to 52 s.", "BoltzTraP2, band interpolation and Boltzmann transport, 2 runs (10 atoms, 7 bands): 3 s (112 irreducible k-points) and 3 s (263 irreducible k-points) on 4 vCPUs (AMD EPYC).", "Together these used 14 vCPU-minutes."]}}